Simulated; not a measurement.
{"formula": "Sc2Cr2C3", "space_group": "C2/m", "property": "plasma frequency and Fermi velocity", "method": {"name": "r²SCAN", "program": "The DFT code and BoltzTraP2 26.3.1", "known_error": "In our tests on 28 metals, its plasma frequencies missed the measured ones by 13% in the median and were mostly too high, most of all in the magnets Fe and FeSn, at 1.7 and 2.6 times the measured."}, "notes": ["BoltzTraP2 interpolated the bands from 2579 irreducible k-points. The sums over the Fermi surface are at 300 K, without spin–orbit coupling. The plasma frequency is Drude's, unscreened. All electrons are taken to have one mean free path λ, which isn't calculated. Correlations that make electrons heavier are left out.", "These are the figures of the magnetic order that is given, and can change much with that order."], "caution": "The crystal's structure or ground state is in some doubt; see the notes after the results.", "values": {"plasma_frequency_eV": 2.11, "rms_fermi_velocity_1e5_m_per_s": 2.71, "resistivity_times_mean_free_path_1e-16_ohm_m2": 31.0, "lowest_plasma_frequency_eV": 1.29, "highest_plasma_frequency_eV": 2.84, "resistivity_times_mean_free_path_along_best_axis_1e-16_ohm_m2": 17.3, "resistivity_times_mean_free_path_along_worst_axis_1e-16_ohm_m2": 80.9}, "structure": {"cell": {"a": 10.764, "b": 3.131, "c": 5.323, "beta": 112.31}, "sites": [["Sc", "4i", 0.3882, 0, 0.1652], ["Cr", "4i", 0.1594, 0, 0.324], ["C", "2a", 0, 0, 0], ["C", "4i", 0.244, 0, 0.7275]], "relaxed_in": "r²SCAN", "starting_structure": "a guess, made by putting other elements into another crystal's structure, and relaxing or resizing it with learned potentials"}, "ground_state": {"method": "r²SCAN", "program": "dft", "energy_above_hull_meV_per_atom": 0, "magnetic_order": "antiferromagnetic"}, "notes_on_the_results": {"notes": ["The plasma frequency is 2.84 eV along b, 1.92 at 21° from [101] and 1.29 at 19° from [10−1], with a root mean square of 2.11. On their own k-mesh, these sums have 0.28 states per eV and atom at the Fermi level.", "The resistivity times λ is 17.3 × 10⁻¹⁶ Ω m² along b, 37.7 at 23° from [101] and 80.9 at 16° from [10−1], with a harmonic mean of 31.0.", "The remaining notes are on the crystal's structure and ground state.", "DFT often gives a metal weak moments that the real one lacks, so this one's may not be real."]}, "run_times": {"this_property": ["r²SCAN single point with band energies, 11 runs (14 atoms, 576 k-points, spin-polarised): from 43 s (bands at 345 k-points) to 77 s (bands at 460 k-points) on 16 vCPUs (AMD EPYC), summing to 10 min.", "BoltzTraP2, band interpolation and Boltzmann transport, 4 runs (14 atoms): from 4 s (16 bands, 137 irreducible k-points) to 36 s (16 bands, 2,579 irreducible k-points) on 4 vCPUs (AMD EPYC), summing to 51 s.", "Together these used 2.7 vCPU-hours."]}}